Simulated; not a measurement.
{"material": "R-3m Sb(0001) on Pnnm OsSb₂(010)", "family": "metals on semiconductors and insulators", "design": {"substrate": "OsSb2", "film": "Sb", "fit": 1}, "method": "One abrupt interface between two stoichiometric slabs in vacuum, at 0 K, with the film strained to the substrate. Indices are on the axes of each space group's standard setting. Each crystal was relaxed beforehand in r²SCAN+rVV10 in VASP. The learned potential PET-MAD ranked its faces and endings, and with D3 chose the arrangement, and but for magnetic metals and some other magnets set the film's thinning and inner displacements and each slab's far face, which DFT holds as they are. r²SCAN+rVV10 in our DFT code (PAW, 480 eV, dipole correction) relaxed up to 6 Å on each side of the interface, and the same atoms of each slab alone, for up to three pairs of endings. The values are those of the pair with the highest work of separation less the cost of its two cuts, which is the potential's less what the bare slabs gain in DFT. Band edges are those of the unstrained bulk crystals in HSE06, plus any spin–orbit shift from r²SCAN in VASP, lined up by the atoms' potentials in each slab's middle, and followed to the interface along any field there.", "check_against_measurements": {"summary": "The barriers were compared with published measurements on 249 pairs, whatever face was measured and with a pair's two barriers related by its measured gap, and were 0.45 eV off for electrons and 0.53 for holes (root mean square), with the largest misses on wide gaps. Their differences between two substrates under one metal beat predicting none, though for electrons only narrowly without the gaps of over 5 eV, but those between two metals on one substrate didn't: they were 0.44 eV off against 0.38, though 70% of those measured at 0.2 eV or more had the right sign. The works were compared with those of 62 pairs, mostly from liquid drops on ceramics or glass and then raised by 28% (the median by which the solid metals' calculated surface energies exceed their liquids' measured surface tensions), and were 0.76 J/m² too high on average, most of all on nitrides, SiC and diamond, and their differences were worse than predicting none (1.04 against 0.54 J/m²). The dipole is unchecked. Where two metals' barriers were calculated to differ by 0.65 eV or more, the measured difference was typically a third of that, so a ranking of metals is the calculation's, and may not hold in real contacts. The 25 electron barriers that were calculated at 0.6 eV or less, with 1.5 eV or more for holes, were 0.5 eV too low on average. About a fifth of the library was added after this comparison: most of its magnets, ordered alloys and semimetals, every crystal of over 24 atoms, and those with Pr, Nd or a noble gas. Eleven electron barriers with those metals, seven of them Cr's, were then 0.77 eV off, or 0.43 without Cr on BN, which was 2.2 eV too low. Three more were stopped unfinished.", "properties": {"electron barrier": {"bar": "missed, with an error in a change of substrate of 0.63 eV, against a bar of 0.40 and 1.31 for predicting no change", "least_change_taken_as_resolved": "0.65 eV"}, "hole barrier": {"bar": "missed, with an error in a change of substrate of 0.80 eV, against a bar of 0.40 and 1.71 for predicting no change", "least_change_taken_as_resolved": "0.8 eV"}}, "failed": {"a barrier's change between two metals on one substrate": "an error of 0.44 eV, against a bar of 0.40 and 0.38 for predicting no change", "work of separation": "an error in a change of 1.04 J/m², against a bar of 0.45 and 0.54 for predicting no change"}}, "known_limit": "Against measurements of liquid metals on crystals with a gap, this method's works of separation did worse than predicting no change. They are those of ideal, clean faces, and can be many times the measured ones, above all on diamond, SiC and nitrides.", "warnings": ["Nothing tests how far the two crystals would react in time, or whether this interface could be grown. Other faces, endings or oxygen contents can give very different values."], "caution": "Some of these results are doubtful; see the notes after them.", "substrate": {"formula": "OsSb2", "space_group": "Pnnm", "lattice_lengths_A": [5.95, 6.703, 3.226], "face": "(010)", "cells_in_the_ending": 1, "outer_planes_before_relaxing": "Sb, Os at 0.9 Å, Sb at 1.9 Å", "on_the_relaxed_bare_face": "each element's outermost atom lies at a depth of 0.0 Å for Sb and 1.2 Å for Os", "hse06_gap_eV": 0.88, "r2scan_rvv10_gap_without_spin_orbit_coupling_eV": 0.51, "spin_orbit_coupling_included": true, "bare_ionisation_energy_eV": 5.5, "bare_electron_affinity_eV": 4.62}, "film": {"formula": "Sb", "space_group": "R-3m", "lattice_lengths_A": [4.33, 4.33, 11.337], "face": "(0001)", "cells_in_the_ending": 1, "outer_planes_before_relaxing": "Sb, Sb at 1.5 Å", "note": "The lattice lengths are the unstrained crystal's, and the bare levels the strained film's.", "bare_work_function_eV": 4.43}, "fit": "7 cells of Sb(0001) on 6 of OsSb₂(010), with [5-4-10] along [103], in 115.2 Å² and 182 atoms; the film is strained by +3.9% and −2.5% in the plane and −1.0% along its normal", "values": {"electron_barrier_eV": 0.0, "hole_barrier_eV": 0.88, "work_of_separation_J_per_m2": 0.88, "shortest_distance_across_A": 2.62, "interface_dipole_eV": -0.19}, "standard_errors": {"electron_barrier_eV": 0.2, "hole_barrier_eV": 0.2, "interface_dipole_eV": 0.2}, "definitions": {"electron_barrier_eV": "The substrate's conduction edge less the Fermi level.", "hole_barrier_eV": "The Fermi level less the substrate's valence edge.", "work_of_separation_J_per_m2": "The energy to part the interface into two relaxed slabs, with the film still strained.", "shortest_distance_across_A": "The shortest distance between an atom of the substrate and one of the film.", "interface_dipole_eV": "How far joining raises the film's levels against the substrate's, from where a common vacuum level puts them.", "standard_errors": "Rough allowances for tied endings, a field in a slab, charge in r²SCAN's bands or a semimetal's gap on the k-mesh. They aren't statistical, and leave out the method's own error."}, "search": ["the learned potential PET-MAD, with D3's dispersion, relaxed 32 placings, and has a work of separation of 1.11 J/m² for this one", "OsSb₂ ends, before relaxing and in one cell of its face, in Sb, Os at 0.9 Å, Sb at 1.9 Å", "Sb ends, before relaxing and in one cell of its face, in Sb, Sb at 1.5 Å"], "other_endings": [], "bonding": "shortest distance across 2.62 Å (Sb–Os, the film's atom first); contacts within 1.17 times their covalent radii and 0.7 Å of both atoms' shortest: Sb–Os 5.2 per nm² at 2.62–2.75 Å, Sb–Sb 4.3 per nm² at 2.85–2.93 Å", "structure": {"cell_A": [[9.677, 5.95, 0.0], [-9.677, 5.95, 0.0], [0.0, 0.0, 50.4]], "symbols": "Sb Os Sb Sb Os Sb Sb Os Sb Sb Os Sb Sb Os Sb Sb Os Sb Sb Os Sb Sb Os Sb Sb Os Sb Sb Os Sb Sb Os Sb Sb Os Sb Sb Os Sb Sb Os Sb Sb Os Sb Sb Os Sb Sb Os Sb Sb Os Sb Sb Os Sb Sb Os Sb Sb Os Sb Sb Os Sb Sb Os Sb Sb Os Sb Sb Os Sb Sb Os Sb Sb Os Sb Sb Os Sb Sb Os Sb Sb Os Sb Sb Os Sb Sb Os Sb Sb Os Sb Sb Os Sb Sb Os Sb Sb Os Sb Sb Os Sb Sb Os Sb Sb Os Sb Sb Os Sb Sb Os Sb Sb Os Sb Sb Sb Sb Sb Sb Sb Sb Sb Sb Sb Sb Sb Sb Sb Sb Sb Sb Sb Sb Sb Sb Sb Sb Sb Sb Sb Sb Sb Sb Sb Sb Sb Sb Sb Sb Sb Sb Sb Sb Sb Sb Sb Sb Sb Sb Sb Sb Sb Sb Sb Sb Sb Sb Sb Sb Sb", "substrate_atoms": 126, "positions_from_the_learned_potential_A": [[4.83, 4.15, 6.7], [-6.45, 5.86, 7.93], [-4.84, 7.85, 8.65], [3.22, 4.85, 10.23], [-4.84, 8.91, 11.13], [-6.45, 7.03, 12.08], [4.84, 4.05, 13.54], [-6.45, 5.95, 14.49], [-4.84, 7.85, 15.44], [3.23, 4.87, 16.89], [-4.84, 8.93, 17.84], [-6.45, 7.03, 18.79], [4.84, 4.05, 20.24], [-6.45, 5.95, 21.19], [-4.84, 7.85, 22.14], [3.23, 4.87, 23.59], [4.83, 2.98, 24.57], [-6.45, 7.02, 25.52], [4.82, 4.07, 26.98], [-6.44, 5.94, 27.99], [-4.8, 7.82, 28.87], [-1.62, 10.1, 6.7], [-3.23, 5.86, 7.93], [-1.61, 7.85, 8.65], [6.45, 4.85, 10.23], [-1.62, 8.91, 11.13], [-3.23, 7.03, 12.08], [-1.61, 10.0, 13.54], [-3.23, 5.95, 14.49], [-1.61, 7.85, 15.44], [6.45, 4.87, 16.89], [-1.61, 8.93, 17.84], [-3.23, 7.03, 18.79], [-1.61, 10.0, 20.24], [-3.23, 5.95, 21.19], [-1.61, 7.85, 22.14], [6.45, 4.87, 23.59], [-1.62, 8.93, 24.55], [-3.23, 7.03, 25.46], [-1.65, 10.1, 26.89], [-3.21, 5.94, 27.87], [-1.63, 7.9, 28.67], [1.61, 4.15, 6.7], [-0.0, 11.81, 7.93], [1.61, 1.9, 8.65], [-0.0, 4.85, 10.23], [1.61, 2.96, 11.13], [-0.0, 1.08, 12.08], [1.61, 4.05, 13.54], [0.0, 0.0, 14.49], [1.61, 1.9, 15.44], [0.0, 4.87, 16.89], [1.61, 2.98, 17.84], [-0.0, 1.08, 18.79], [1.61, 4.05, 20.24], [0.0, 0.0, 21.19], [1.61, 1.9, 22.14], [0.0, 4.87, 23.59], [1.62, 2.97, 24.58], [0.01, 1.08, 25.5], [1.63, 4.1, 26.97], [-0.03, 11.88, 27.95], [1.59, 1.88, 28.81], [1.61, 10.1, 6.7], [-0.0, 5.86, 7.93], [1.61, 7.85, 8.65], [-0.0, 10.8, 10.23], [1.61, 8.91, 11.13], [-0.0, 7.03, 12.08], [1.61, 10.0, 13.54], [0.0, 5.95, 14.49], [1.61, 7.85, 15.44], [-0.0, 10.82, 16.89], [1.61, 8.93, 17.84], [-0.0, 7.03, 18.79], [1.61, 10.0, 20.24], [0.0, 5.95, 21.19], [1.61, 7.85, 22.14], [-0.0, 10.82, 23.59], [1.61, 8.94, 24.55], [0.01, 7.04, 25.46], [1.62, 10.1, 26.91], [0.01, 6.01, 27.87], [1.64, 7.91, 28.67], [-4.84, 4.15, 6.7], [3.22, 5.86, 7.93], [4.84, 7.85, 8.65], [-6.45, 4.85, 10.23], [4.84, 8.91, 11.13], [3.23, 7.03, 12.08], [-4.84, 4.05, 13.54], [3.23, 5.95, 14.49], [4.84, 7.85, 15.44], [-6.45, 4.87, 16.89], [4.84, 8.93, 17.84], [3.23, 7.03, 18.79], [-4.84, 4.05, 20.24], [3.23, 5.95, 21.19], [4.84, 7.85, 22.14], [-6.45, 4.87, 23.59], [-4.85, 2.99, 24.54], [3.24, 7.03, 25.47], [-4.83, 4.08, 26.94], [3.24, 5.98, 27.9], [4.84, 7.9, 28.83], [-1.62, 4.15, 6.7], [6.45, 5.86, 7.93], [-1.61, 1.9, 8.65], [-3.23, 4.85, 10.23], [-1.62, 2.96, 11.13], [6.45, 7.03, 12.08], [-1.61, 4.05, 13.54], [6.45, 5.95, 14.49], [-1.61, 1.9, 15.44], [-3.23, 4.87, 16.89], [-1.61, 2.98, 17.84], [6.45, 7.03, 18.79], [-1.61, 4.05, 20.24], [6.45, 5.95, 21.19], [-1.61, 1.9, 22.14], [-3.23, 4.87, 23.59], [-1.61, 2.98, 24.55], [6.44, 7.04, 25.47], [-1.58, 4.12, 26.91], [6.42, 5.97, 27.87], [-1.63, 1.92, 28.72], [-1.51, 8.52, 43.7], [-3.83, 7.65, 42.22], [-2.04, 5.86, 39.89], [-4.37, 4.98, 38.42], [-3.9, 7.54, 36.18], [-2.06, 5.8, 34.67], [-1.19, 8.21, 31.56], [-2.82, 4.97, 30.25], [4.02, 3.42, 43.7], [1.7, 2.55, 42.22], [-6.19, 6.71, 39.89], [-8.52, 5.83, 38.42], [1.63, 2.44, 36.18], [-6.25, 6.66, 34.77], [-4.23, 8.47, 31.69], [2.1, 2.51, 31.59], [-4.27, 5.12, 43.7], [-6.6, 4.25, 42.22], [4.87, 8.41, 39.89], [2.54, 7.53, 38.42], [-6.66, 4.14, 36.18], [4.83, 8.36, 34.63], [-4.44, 5.58, 32.42], [-6.45, 4.86, 30.49], [-0.13, 4.27, 43.7], [-2.45, 3.4, 42.22], [-0.66, 1.61, 39.89], [6.69, 6.68, 38.42], [-2.51, 3.29, 36.18], [-0.7, 1.52, 34.75], [-0.32, 3.63, 32.61], [-2.65, 2.33, 31.39], [-8.42, 5.97, 43.7], [-1.07, 11.05, 42.22], [0.72, 9.26, 39.89], [-1.61, 8.38, 38.42], [-1.13, 10.94, 36.18], [0.67, 9.22, 34.66], [-8.4, 5.8, 32.45], [-0.47, 10.9, 30.4], [2.64, 7.67, 43.7], [0.31, 6.8, 42.22], [2.11, 5.01, 39.89], [-0.23, 4.13, 38.42], [0.25, 6.69, 36.18], [2.05, 4.96, 34.67], [2.26, 8.16, 31.48], [-0.0, 5.58, 30.53], [6.78, 6.82, 43.7], [4.46, 5.95, 42.22], [6.25, 4.16, 39.89], [3.92, 3.28, 38.42], [4.4, 5.84, 36.18], [6.21, 4.09, 34.68], [6.31, 5.33, 30.48], [3.22, 5.47, 30.54]], "relaxed_positions_A": [[4.83, 4.15, 6.7], [-6.45, 5.86, 7.93], [-4.84, 7.85, 8.65], [3.22, 4.85, 10.23], [-4.84, 8.91, 11.13], [-6.45, 7.03, 12.08], [4.84, 4.05, 13.54], [-6.45, 5.95, 14.49], [-4.84, 7.85, 15.44], [3.23, 4.87, 16.89], [-4.84, 8.93, 17.84], [-6.45, 7.03, 18.79], [4.84, 4.05, 20.24], [-6.45, 5.95, 21.19], [-4.84, 7.85, 22.14], [3.23, 4.87, 23.59], [4.83, 2.97, 24.57], [-6.45, 7.02, 25.53], [4.83, 4.08, 26.98], [-6.45, 5.95, 27.99], [-4.8, 7.82, 28.84], [-1.62, 10.1, 6.7], [-3.23, 5.86, 7.93], [-1.61, 7.85, 8.65], [6.45, 4.85, 10.23], [-1.62, 8.91, 11.13], [-3.23, 7.03, 12.08], [-1.61, 10.0, 13.54], [-3.23, 5.95, 14.49], [-1.61, 7.85, 15.44], [6.45, 4.87, 16.89], [-1.61, 8.93, 17.84], [-3.23, 7.03, 18.79], [-1.61, 10.0, 20.24], [-3.23, 5.95, 21.19], [-1.61, 7.85, 22.14], [6.45, 4.87, 23.59], [-1.62, 8.93, 24.55], [-3.23, 7.03, 25.47], [-1.66, 10.1, 26.89], [-3.21, 5.94, 27.87], [-1.63, 7.88, 28.68], [1.61, 4.15, 6.7], [-0.0, 11.81, 7.93], [1.61, 1.9, 8.65], [-0.0, 4.85, 10.23], [1.61, 2.96, 11.13], [0.0, 1.08, 12.08], [1.61, 4.05, 13.54], [0.0, 0.0, 14.49], [1.61, 1.9, 15.44], [0.0, 4.87, 16.89], [1.61, 2.98, 17.84], [0.0, 1.08, 18.79], [1.61, 4.05, 20.24], [0.0, 0.0, 21.19], [1.61, 1.9, 22.14], [0.0, 4.87, 23.59], [1.62, 2.97, 24.58], [0.0, 1.08, 25.5], [1.63, 4.1, 26.97], [-0.03, 11.89, 27.94], [1.59, 1.88, 28.82], [1.61, 10.1, 6.7], [-0.0, 5.86, 7.93], [1.61, 7.85, 8.65], [-0.0, 10.8, 10.23], [1.61, 8.91, 11.13], [0.0, 7.03, 12.08], [1.61, 10.0, 13.54], [0.0, 5.95, 14.49], [1.61, 7.85, 15.44], [0.0, 10.82, 16.89], [1.61, 8.93, 17.84], [0.0, 7.03, 18.79], [1.61, 10.0, 20.24], [0.0, 5.95, 21.19], [1.61, 7.85, 22.14], [0.0, 10.82, 23.59], [1.61, 8.94, 24.55], [0.0, 7.04, 25.45], [1.62, 10.11, 26.9], [-0.0, 6.01, 27.85], [1.64, 7.89, 28.63], [-4.84, 4.15, 6.7], [3.22, 5.86, 7.93], [4.84, 7.85, 8.65], [-6.45, 4.85, 10.23], [4.84, 8.91, 11.13], [3.23, 7.03, 12.08], [-4.84, 4.05, 13.54], [3.23, 5.95, 14.49], [4.84, 7.85, 15.44], [-6.45, 4.87, 16.89], [4.84, 8.93, 17.84], [3.23, 7.03, 18.79], [-4.84, 4.05, 20.24], [3.23, 5.95, 21.19], [4.84, 7.85, 22.14], [-6.45, 4.87, 23.59], [-4.84, 2.99, 24.53], [3.24, 7.03, 25.46], [-4.84, 4.05, 26.95], [3.23, 5.98, 27.86], [4.83, 7.87, 28.88], [-1.62, 4.15, 6.7], [6.45, 5.86, 7.93], [-1.61, 1.9, 8.65], [-3.23, 4.85, 10.23], [-1.62, 2.96, 11.13], [6.45, 7.03, 12.08], [-1.61, 4.05, 13.54], [6.45, 5.95, 14.49], [-1.61, 1.9, 15.44], [-3.23, 4.87, 16.89], [-1.61, 2.98, 17.84], [6.45, 7.03, 18.79], [-1.61, 4.05, 20.24], [6.45, 5.95, 21.19], [-1.61, 1.9, 22.14], [-3.23, 4.87, 23.59], [-1.6, 2.97, 24.55], [6.44, 7.04, 25.47], [-1.58, 4.11, 26.9], [6.42, 5.99, 27.86], [-1.63, 1.9, 28.74], [-1.51, 8.47, 43.72], [-3.84, 7.59, 42.23], [-2.05, 5.81, 39.91], [-4.38, 4.93, 38.43], [-3.9, 7.49, 36.19], [-2.05, 5.75, 34.65], [-1.09, 8.19, 31.52], [-2.82, 4.91, 30.25], [4.02, 3.37, 43.72], [1.69, 2.49, 42.23], [-6.19, 6.66, 39.91], [-8.52, 5.78, 38.43], [1.63, 2.39, 36.19], [-6.25, 6.62, 34.74], [-4.26, 8.52, 31.64], [2.11, 2.48, 31.61], [-4.28, 5.07, 43.72], [-6.6, 4.19, 42.23], [4.87, 8.36, 39.91], [2.53, 7.48, 38.43], [-6.66, 4.09, 36.19], [4.84, 8.32, 34.64], [-4.43, 5.6, 32.4], [-6.47, 4.85, 30.51], [-0.13, 4.22, 43.72], [-2.46, 3.34, 42.23], [-0.66, 1.56, 39.91], [6.68, 6.63, 38.43], [-2.52, 3.24, 36.19], [-0.7, 1.48, 34.72], [-0.33, 3.6, 32.61], [-2.68, 2.24, 31.44], [-8.43, 5.92, 43.72], [-1.07, 10.99, 42.23], [0.72, 9.21, 39.91], [-1.61, 8.33, 38.43], [-1.13, 10.89, 36.19], [0.67, 9.18, 34.66], [-8.44, 5.77, 32.44], [-0.5, 10.87, 30.38], [2.63, 7.62, 43.72], [0.31, 6.74, 42.23], [2.1, 4.96, 39.91], [-0.23, 4.08, 38.43], [0.25, 6.64, 36.19], [2.05, 4.91, 34.67], [2.22, 8.1, 31.42], [0.04, 5.49, 30.5], [6.78, 6.77, 43.72], [4.46, 5.89, 42.23], [6.25, 4.11, 39.91], [3.92, 3.23, 38.43], [4.39, 5.79, 36.19], [6.21, 4.04, 34.7], [6.33, 5.31, 30.51], [3.16, 5.37, 30.52]], "largest_force_eV_per_A": 0.028}, "notes_on_the_results": {"warnings": ["Alone, the slab of OsSb₂ has states deep in its gap, as a face that isn't fully reconstructed does. Its bare levels, the dipole and the work may therefore be far from a real surface's, and so may the line-up where the crystals hardly bond.", "The Fermi level has reached r²SCAN's own conduction band, whose carriers hold it back, so the barriers are less sure. The edges are read just behind the relaxed atoms.", "Sb has few states at its Fermi level, which its faces, strain or doping can therefore move, and it's calculated without spin–orbit coupling.", "The joined cell has rearranged, moving an atom of Sb in Sb by 2.9 Å, and another search could end elsewhere."]}, "run_times": ["structure search with the learned potential PET-MAD and D3 (182 atoms): 478 s on 16 vCPUs (AMD EPYC).", "r²SCAN+rVV10 potentials and edges of a bulk crystal in our DFT code (6 atoms): 4 s on 16 vCPUs (AMD EPYC).", "HSE06 band edges of a bulk crystal in our DFT code (6 atoms): 11 s on 16 vCPUs (AMD EPYC).", "r²SCAN+rVV10 relaxation of a slab in our DFT code, 3 runs (56 to 182 atoms): 87 to 1,044 s each on 16 vCPUs (AMD EPYC).", "r²SCAN+rVV10 single point of a slab in our DFT code (182 atoms): 386 s on 60 vCPUs (Intel Xeon).", "r²SCAN+rVV10 single point of a slab in our DFT code, 2 runs (56 to 126 atoms): 66 to 213 s each on 16 vCPUs (AMD EPYC)."]}